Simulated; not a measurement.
{"material": "amorphous Si₆₅Y₂₂La₁₃ oxide", "family": "silicate, aluminate and oxynitride glasses", "design": {"Al": 0, "Mg": 0, "Sr": 0, "La": 13, "Y": 22, "Sc": 0, "Ta": 0, "Ti": 0, "nitrogen": 0}, "nominal_atomic_percent": {"Si": 23.01, "Y": 7.79, "La": 4.6, "O": 64.6}, "method": "One small cell of this glass, which a learned potential quenched from the melt. r²SCAN in the DFT code relaxed the atoms without spin, in a cell whose volume the potential had set, and HSE06 was run on the result. A gap lies between a cell's highest filled and lowest empty levels at Γ, so tail and defect states count. The formation energy is from the elements' crystals and O₂ and N₂ molecules, with no correction. The quench is many orders of magnitude faster than any real melt's, and the glass has no hydrogen or pores, so a deposited film may be denser or lighter. This composition may crystallise or unmix when it is really melted.", "check_against_measurements": "None of these values has been checked against measurements.", "atoms_in_the_cell": {"La": 4, "O": 51, "Si": 18, "Y": 6}, "shows_crystalline_order": false, "formation_energy_ev_per_atom": -3.22, "r2scan_gap_ev": 4.71, "hse06_gap_ev": 5.875, "relaxation": {"converged": true, "steps": 18, "energy_change_ev": -0.147, "largest_force_left_ev_per_angstrom": 0.027}, "structure_from_the_learned_potential": {"cubic_cell_side_angstrom": 10.46, "positions_angstrom": {"La": [[4.305, 7.56, 10.012], [3.402, 9.206, 3.34], [4.86, 3.064, 1.231], [6.754, 1.184, 4.669]], "O": [[2.299, 7.261, 4.031], [8.844, 1.321, 5.746], [3.363, 2.275, 7.497], [8.834, 1.763, 2.685], [4.38, 0.516, 5.175], [8.615, 9.524, 8.787], [5.189, 7.533, 1.847], [7.477, 3.793, 4.47], [0.725, 2.082, 5.894], [10.045, 1.17, 8.177], [8.636, 4.741, 9.588], [0.415, 9.693, 9.992], [7.713, 5.848, 7.371], [1.575, 6.06, 0.336], [5.627, 5.399, 5.754], [6.615, 3.911, 8.028], [4.315, 4.843, 7.808], [0.168, 5.57, 4.06], [2.821, 9.273, 0.791], [6.83, 5.571, 0.938], [6.405, 8.766, 9.733], [0.938, 7.054, 6.09], [9.255, 4.811, 1.564], [10.223, 6.986, 8.515], [3.278, 1.981, 2.603], [9.265, 3.499, 7.298], [7.62, 7.14, 3.059], [6.251, 1.33, 2.314], [8.176, 7.812, 5.552], [5.678, 5.263, 3.147], [0.871, 2.623, 3.278], [2.55, 4.309, 6.109], [3.96, 5.045, 0.195], [6.347, 9.895, 6.451], [2.07, 4.184, 8.885], [7.457, 2.945, 0.749], [8.212, 9.785, 3.754], [4.158, 10.29, 7.835], [4.97, 3.111, 4.522], [2.354, 0.758, 9.422], [4.17, 8.502, 5.71], [10.147, 8.137, 3.848], [7.939, 0.32, 0.498], [0.46, 9.249, 7.41], [1.983, 3.458, 0.917], [5.51, 6.877, 7.9], [1.182, 0.914, 1.316], [8.648, 8.178, 0.618], [4.691, 1.809, 9.795], [1.832, 0.055, 4.127], [2.45, 7.425, 8.063]], "Si": [[0.742, 6.994, 4.446], [10.154, 10.078, 8.577], [8.179, 4.429, 8.024], [5.961, 4.372, 4.507], [6.337, 6.503, 2.268], [3.025, 3.887, 7.592], [5.901, 5.331, 7.416], [8.457, 8.203, 4.041], [9.871, 2.043, 6.8], [7.823, 9.29, 10.289], [1.796, 2.262, 2.005], [4.73, 9.885, 6.347], [0.897, 7.659, 7.617], [3.737, 1.173, 8.689], [8.009, 4.474, 0.623], [1.774, 10.339, 0.183], [7.684, 1.48, 1.579], [2.384, 4.739, 10.414]], "Y": [[9.999, 6.621, 0.135], [2.773, 2.16, 4.944], [10.22, 0.491, 4.064], [7.334, 8.138, 7.43], [9.515, 3.918, 3.567], [3.343, 6.547, 6.186]]}}, "structure_relaxed_by_dft": {"cubic_cell_side_angstrom": 10.46, "positions_angstrom": {"La": [[4.341, 7.587, 10.045], [3.266, 9.353, 3.336], [4.984, 3.025, 1.059], [6.636, 1.224, 4.732]], "O": [[2.176, 7.356, 3.95], [8.672, 1.044, 5.958], [3.307, 2.28, 7.414], [8.925, 1.707, 2.813], [4.313, 0.529, 5.16], [8.661, 9.613, 8.797], [5.273, 7.431, 1.75], [7.474, 3.718, 4.484], [0.294, 2.314, 5.584], [10.219, 1.221, 8.094], [8.672, 4.69, 9.649], [0.462, 9.769, 9.963], [7.663, 5.859, 7.471], [1.689, 6.027, 0.326], [5.709, 5.424, 5.769], [6.494, 3.974, 8.178], [4.241, 4.884, 7.67], [10.457, 5.712, 4.066], [2.806, 9.33, 0.797], [6.924, 5.393, 1.039], [6.495, 8.76, 9.743], [0.921, 7.075, 6.08], [9.406, 4.679, 1.623], [10.23, 7.008, 8.54], [3.428, 1.829, 2.532], [9.024, 3.422, 7.325], [7.618, 7.089, 3.077], [6.313, 1.359, 2.362], [8.156, 7.789, 5.583], [5.652, 5.233, 3.196], [1.18, 2.903, 3.189], [2.422, 4.293, 6.065], [4.104, 5.097, 0.006], [6.239, 9.816, 6.434], [2.084, 4.194, 8.844], [7.599, 2.829, 0.774], [8.015, 9.739, 3.755], [4.056, 10.278, 7.782], [4.933, 3.133, 4.642], [2.389, 0.849, 9.435], [4.039, 8.516, 5.644], [10.073, 8.29, 3.918], [8.027, 0.219, 0.652], [0.454, 9.255, 7.384], [2.352, 3.409, 0.824], [5.459, 6.925, 7.907], [1.224, 0.997, 1.31], [8.759, 8.115, 0.573], [4.784, 1.799, 9.631], [1.724, 0.181, 4.214], [2.436, 7.426, 8.039]], "Si": [[0.658, 7.089, 4.445], [10.202, 10.128, 8.551], [8.069, 4.438, 8.125], [5.979, 4.357, 4.548], [6.373, 6.401, 2.279], [2.978, 3.894, 7.52], [5.856, 5.378, 7.443], [8.35, 8.189, 4.069], [9.682, 2.025, 6.769], [7.921, 9.261, 10.308], [1.982, 2.288, 1.952], [4.638, 9.86, 6.307], [0.884, 7.666, 7.61], [3.728, 1.192, 8.608], [8.145, 4.353, 0.719], [1.794, 10.417, 0.175], [7.778, 1.415, 1.694], [2.528, 4.752, 10.333]], "Y": [[10.087, 6.516, 0.141], [2.73, 2.229, 4.866], [10.046, 0.308, 4.215], [7.331, 8.175, 7.469], [9.682, 3.832, 3.756], [3.288, 6.562, 6.161]]}}, "run_times": ["a learned potential's quench at 7 K/ps in LAMMPS, 4 melts to a run, 4 runs (401 atoms): 3,015 to 4,634 s each on 4 vCPUs (AMD EPYC).", "a learned potential's quench of 6 small cells in LAMMPS (79 atoms): 247 s on 4 vCPUs (AMD EPYC).", "r²SCAN relaxation, 6 runs (79 to 82 atoms): 30 to 116 s each on 16 vCPUs (AMD EPYC, Intel Xeon).", "r²SCAN single point, 6 runs (79 to 82 atoms): 6 to 13 s each on 16 vCPUs (AMD EPYC, Intel Xeon).", "HSE06 single point, 6 runs (79 to 82 atoms): 16 to 27 s each on 16 vCPUs (AMD EPYC, Intel Xeon)."]}